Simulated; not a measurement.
{"series": "Adsorption of compounds of Y on hydroxylated α-Al₂O₃(0001), with 15.3 bridging OH per nm²", "what_changes": "the ligands", "about": "These values are gathered from the members' own records, and the series may have further members that aren't given here. A pair of members is compared in the methods that have both. The methods disagree on it if two put it in opposite orders, each by more than any stated margin, and it's otherwise too close to tell if one is within that margin. Signs are counted likewise. A percentage is null where the mean size is within the margin. Agreement between methods doesn't show that they're right.", "quantities": [{"quantity": "adsorption energy, in eV", "methods_and_checks": ["Plane-wave PAW DFT, with one adsorbate in a periodic slab's cell. A learned potential proposed the poses, r²SCAN+rVV10 relaxed the best, and the other functionals took its lowest structure, which they relaxed again on metals and left as it was elsewhere, so another form may be lower in them. Each value is for the lowest structure found in which the adsorbate stays whole, counted from the clean slab and the free adsorbate, and is negative for binding. A member that reacted in every start, or in effect in its lowest structure, is missing. Reactions weren't searched for and no barrier was calculated, so a member with no remark on a lower product may be only metastable too. Members can also differ in their cell, as each one's coverage shows, and unlike surfaces in their slab's thickness and in how fully they're ended."], "members": [{"member": "YCp3", "note": "0.7 per nm²; no bond to the surface; its class is unchecked against measurements", "r²SCAN+rVV10": -0.93, "rev-vdW-DF2": -0.8, "RPBE-D3": -0.99, "HSE06-D3": -1.11, "ωB97M-V": -1.02}, {"member": "Y(MeCp)3", "note": "0.7 per nm²; no bond to the surface; its class is unchecked against measurements", "r²SCAN+rVV10": -0.95, "rev-vdW-DF2": -0.79, "RPBE-D3": -0.99, "HSE06-D3": -1.1, "ωB97M-V": -1.06}, {"member": "Y(EtCp)3", "note": "0.7 per nm²; no bond to the surface; its class is unchecked against measurements", "r²SCAN+rVV10": -1.11, "rev-vdW-DF2": -0.95, "RPBE-D3": -1.14, "HSE06-D3": -1.26, "ωB97M-V": -1.23}], "agreement": {"margin": 0.05, "all methods": {"on_each_member's_sign": {"agree": 3, "disagree": 0}, "on_each_pair's_order": {"agree": 2, "disagree": 0, "too_close_to_tell": 1}}, "rev-vdW-DF2 against r²SCAN+rVV10": {"on_each_member's_sign": {"agree": 3, "disagree": 0}, "on_each_pair's_order": {"agree": 2, "disagree": 0, "too_close_to_tell": 1}, "mean_difference": 0.15, "mean_absolute_difference_as_percent_of_the_mean_size": 15.1, "mean_absolute_difference_in_changes_between_members_as_percent_of_their_mean_size": 16.7}, "RPBE-D3 against r²SCAN+rVV10": {"on_each_member's_sign": {"agree": 3, "disagree": 0}, "on_each_pair's_order": {"agree": 2, "disagree": 0, "too_close_to_tell": 1}, "mean_difference": -0.0433, "mean_absolute_difference_as_percent_of_the_mean_size": 4.3, "mean_absolute_difference_in_changes_between_members_as_percent_of_their_mean_size": 16.7}, "HSE06-D3 against r²SCAN+rVV10": {"on_each_member's_sign": {"agree": 3, "disagree": 0}, "on_each_pair's_order": {"agree": 2, "disagree": 0, "too_close_to_tell": 1}, "mean_difference": -0.16, "mean_absolute_difference_as_percent_of_the_mean_size": 16.1, "mean_absolute_difference_in_changes_between_members_as_percent_of_their_mean_size": 16.7}, "ωB97M-V against r²SCAN+rVV10": {"on_each_member's_sign": {"agree": 3, "disagree": 0}, "on_each_pair's_order": {"agree": 2, "disagree": 0, "too_close_to_tell": 1}, "mean_difference": -0.107, "mean_absolute_difference_as_percent_of_the_mean_size": 10.7, "mean_absolute_difference_in_changes_between_members_as_percent_of_their_mean_size": 16.7}}}]}